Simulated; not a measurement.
{"formula": "Tl3GdS3", "space_group": "P2_1/m", "property": "magnetic ordering temperature, exchange couplings and magnons", "method": {"name": "r²SCAN+rVV10 fit to collinear orders' energies, with a classical Monte Carlo", "program": "The DFT code and UppASD 6.0.2", "known_error": "Our tests had too few crystals with such spins to give its error."}, "notes": ["These values belong to the calculated collinear order, which may well not be the real one, and another order would have others.", "The couplings are from the energies of collinear orders, with the relaxed crystal held. 12 runs were made, in cells of up to 28 atoms. The k-meshes have 12 to 24 points.", "The Curie–Weiss temperature is much rougher than an ordering temperature, and can have the wrong sign where couplings compete.", "A coupling's neighbours are the number of such pairs that an atom of its first site has, on average.", "With the same couplings, quantum spins S would have mean-field and Curie–Weiss temperatures (S + 1)/S times as large as these classical ones.", "The model leaves out the spins' dipolar energy, which matters where they order at a few kelvin.", "The values leave out spin–orbit coupling.", "The remaining notes are on the crystal's structure and ground state.", "The gap in r²SCAN+rVV10 is typically 20 to 30% too narrow, by our tests.", "With spin–orbit coupling a gap in r²SCAN+rVV10 is usually too narrow, so it needn't be nearer the real one than the gap without.", "r²SCAN+rVV10 can choose the wrong magnetic order, or give one to a crystal that really has none."], "caution": "Some of these results are doubtful; see the notes after them.", "values": {"neel_temperature_K": null, "mean_field_temperature_K": null, "curie_weiss_temperature_K": -13, "model_keeps_the_order": null, "magnon_bandwidth_meV": null, "mean_spins_with_what_they_induce_μB": {"Gd": 7.0}, "chief_couplings": [{"pair": "Gd–Gd", "distance_Å": 4.05, "neighbours": 2, "spins": "half opposed", "J_meV": -0.91}, {"pair": "Gd–Gd", "distance_Å": 4.05, "neighbours": 2, "spins": "opposed", "J_meV": -0.67}, {"pair": "Gd–Gd", "distance_Å": 7.19, "neighbours": 2, "spins": "half opposed", "J_meV": -0.08}]}, "structure": {"cell": {"a": 8.569, "b": 4.047, "c": 11.698, "beta": 96.43}, "sites": [["Tl", "2e", 0.1062, 0.25, 0.3525], ["Tl", "2e", 0.1755, 0.25, 0.856], ["Tl", "2e", 0.6637, 0.25, 0.8829], ["Gd", "2e", 0.6121, 0.25, 0.3831], ["S", "2e", 0.1678, 0.25, 0.6035], ["S", "2e", 0.5815, 0.25, 0.1473], ["S", "2e", 0.6101, 0.25, 0.6191]], "relaxed_in": "r²SCAN+rVV10", "starting_structure": "a guess, made by putting other elements into another crystal's structure, and relaxing or resizing it with learned potentials"}, "ground_state": {"method": "r²SCAN+rVV10", "program": "dft", "energy_above_hull_meV_per_atom": 0, "magnetic_order": "antiferromagnetic"}, "notes_on_the_results": {"notes": ["They are fitted to E = −Σ J e·e over pairs of unit vectors, so a positive J favours parallel spins. There are 4 couplings, out to 9.2 Å, which take in those of longer bonds. Of the couplings, 1 is too small to tell from none, and taken as none. The fit has no separate term for 2 bonds within that reach, the shortest at 7.02 Å, so their couplings are either missing or taken in by others. The model lacks a coupling between spins two steps apart along a row of neighbours, at 8.1 Å, which no order in a merely doubled cell can show. The fit misses the energies by 0.11 meV per spin, where those energies span 2.4 meV per spin. So large a misfit could hide weak couplings that matter, so the results are rough.", "All of one atom's couplings add up to: Gd +1.33 meV. In such a sum each counts as positive where it favours this order. In the model, parallel spins lie 2.3 meV per spin above this order, with the structure held.", "Cooled in UppASD, the model ends in a spiral or canted state, 0.18 meV per spin below this order. That gain is 21.7% of the cooled state's energy. In that state the Gd–Gd pairs at 4.05 Å that are parallel in this order have a mean cosine of −0.38, and the Gd–Gd pairs at 4.05 Å that are opposed in this order have a mean cosine of −0.60. The gain is under twice what the fit misses its own energies by, so it doesn't show which state is really lower.", "In a classical Monte Carlo (UppASD) the cooled state orders at 1.2 K, against 6.6 K in mean field. Since that state isn't the collinear order that was calculated, neither of its temperatures is given as a value. In one direction its order has next to no stiffness, since its layers or chains are hardly coupled or since couplings cancel, and a lone layer or chain of such spins never quite orders. So the Monte Carlo's figure is only an estimate: the temperature at which the order spreads across the finite sample that was simulated, or across one of its layers. Whether and where the real crystal orders would depend on its anisotropy and on quantum fluctuations, which are left out.", "The remaining notes are on the crystal's structure and ground state.", "The ground state's band edges weren't searched for again with spin–orbit coupling, so its gap with that may be too wide."]}, "run_times": {"this_property": ["r²SCAN+rVV10 single point, 10 runs (28 atoms, spin-polarised): from 10 s (12 k-points) to 20 s (18 k-points) on 16 vCPUs, summing to 2.6 min.", "r²SCAN+rVV10 single point, 2 runs (14 atoms, 24 k-points, spin-polarised): 33 to 47 s each on 4 vCPUs (Intel Xeon).", "UppASD, classical Heisenberg Monte Carlo temperature scan with the model's ground state (4 spins and 12 couplings per cell, supercells of some thousands of spins): 60 s on 16 vCPUs (Intel Xeon).", "Together these used 63 vCPU-minutes."]}}